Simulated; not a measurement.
{"material": "amorphous Si₆₀Sr₄₀ oxide", "family": "silicate, aluminate and oxynitride glasses", "design": {"Al": 0, "Mg": 0, "Sr": 40, "La": 0, "Y": 0, "Sc": 0, "Ta": 0, "Ti": 0, "nitrogen": 0}, "nominal_atomic_percent": {"Si": 23.08, "Sr": 15.38, "O": 61.54}, "method": "One small cell of this glass, which a learned potential quenched from the melt. r²SCAN in the DFT code relaxed the atoms without spin, in a cell whose volume the potential had set, and HSE06 was run on the result. A gap lies between a cell's highest filled and lowest empty levels at Γ, so tail and defect states count. The formation energy is from the elements' crystals and O₂ and N₂ molecules, with no correction. The quench is many orders of magnitude faster than any real melt's, and the glass has no hydrogen or pores, so a deposited film may be denser or lighter. This composition may crystallise or unmix when it is really melted.", "check_against_measurements": "None of these values has been checked against measurements.", "atoms_in_the_cell": {"O": 48, "Si": 18, "Sr": 12}, "shows_crystalline_order": false, "formation_energy_ev_per_atom": -3.1, "r2scan_gap_ev": 4.58, "hse06_gap_ev": 5.633, "relaxation": {"converged": true, "steps": 8, "energy_change_ev": -0.102, "largest_force_left_ev_per_angstrom": 0.041}, "structure_from_the_learned_potential": {"cubic_cell_side_angstrom": 10.554, "positions_angstrom": {"O": [[3.982, 7.644, 4.478], [5.171, 2.48, 2.068], [1.365, 7.349, 4.936], [7.507, 6.022, 8.005], [1.416, 0.405, 6.409], [9.83, 0.438, 8.589], [6.843, 4.823, 5.665], [9.606, 8.216, 9.104], [0.528, 4.37, 3.729], [4.821, 3.83, 9.78], [2.292, 7.639, 0.115], [0.083, 1.117, 4.327], [7.789, 5.847, 2.561], [5.633, 7.128, 1.278], [7.435, 9.438, 7.062], [9.014, 9.567, 4.819], [2.861, 5.152, 4.972], [5.734, 1.415, 10.212], [1.833, 2.832, 5.471], [8.418, 9.939, 0.036], [7.952, 6.812, 0.115], [7.819, 8.446, 2.13], [3.116, 1.604, 10.166], [2.079, 8.188, 8.102], [7.591, 2.7, 1.159], [2.457, 6.4, 2.675], [8.272, 7.211, 5.758], [1.42, 4.773, 8.118], [7.864, 2.253, 8.098], [9.155, 0.159, 2.469], [10.395, 7.502, 0.968], [3.531, 0.651, 3.048], [6.568, 0.196, 1.727], [10.025, 5.601, 9.617], [1.416, 4.089, 0.222], [0.577, 9.804, 10.502], [5.653, 7.066, 6.486], [4.995, 2.398, 4.667], [4.185, 9.021, 9.606], [2.91, 3.2, 3.097], [1.736, 9.203, 2.185], [6.412, 8.799, 4.712], [4.436, 2.046, 7.917], [4.364, 9.533, 6.271], [10.134, 3.027, 9.218], [4.0, 6.453, 9.019], [10.109, 2.274, 6.695], [7.95, 1.478, 4.535]], "Si": [[0.716, 1.672, 5.772], [8.0, 9.962, 1.62], [2.657, 6.642, 4.228], [7.18, 6.988, 1.634], [3.154, 7.794, 9.219], [9.424, 1.986, 8.139], [6.318, 1.752, 1.135], [4.17, 2.085, 3.351], [0.611, 4.331, 9.425], [4.462, 2.263, 9.538], [5.07, 8.302, 5.547], [7.106, 6.15, 6.463], [9.732, 9.8, 9.64], [7.799, 8.82, 5.64], [1.167, 8.535, 0.88], [9.113, 0.505, 4.092], [1.954, 3.928, 4.256], [9.501, 6.989, 10.228]], "Sr": [[0.381, 6.842, 7.165], [2.929, 0.038, 8.13], [6.271, 1.19, 6.457], [7.426, 4.104, 9.602], [10.098, 6.487, 3.336], [7.122, 3.636, 3.642], [4.307, 9.249, 1.566], [3.554, 5.344, 0.769], [3.799, 4.516, 7.386], [1.469, 1.861, 1.287], [6.323, 8.023, 8.881], [2.22, 9.724, 4.54]]}}, "structure_relaxed_by_dft": {"cubic_cell_side_angstrom": 10.554, "positions_angstrom": {"O": [[3.979, 7.643, 4.451], [5.196, 2.435, 2.089], [1.378, 7.318, 4.922], [7.372, 5.969, 8.017], [1.408, 0.402, 6.424], [9.842, 0.479, 8.599], [6.783, 4.829, 5.634], [9.608, 8.252, 9.078], [0.56, 4.34, 3.721], [4.813, 3.848, 9.798], [2.317, 7.668, 0.132], [0.065, 1.103, 4.352], [7.821, 5.829, 2.54], [5.655, 7.11, 1.261], [7.407, 9.438, 7.072], [9.018, 9.538, 4.867], [2.882, 5.137, 4.973], [5.728, 1.431, 10.216], [1.84, 2.796, 5.454], [8.486, 9.975, 0.068], [7.971, 6.823, 0.1], [7.816, 8.439, 2.126], [3.107, 1.649, 10.191], [2.095, 8.204, 8.107], [7.589, 2.689, 1.169], [2.462, 6.383, 2.672], [8.228, 7.186, 5.797], [1.434, 4.772, 8.082], [7.855, 2.255, 8.103], [9.153, 0.13, 2.515], [10.4, 7.524, 0.928], [3.507, 0.628, 3.04], [6.584, 0.174, 1.712], [10.056, 5.666, 9.542], [1.39, 4.15, 0.21], [0.623, 9.81, 10.458], [5.619, 7.097, 6.488], [4.984, 2.361, 4.677], [4.181, 9.046, 9.604], [2.922, 3.188, 3.092], [1.684, 9.194, 2.202], [6.412, 8.806, 4.719], [4.444, 2.054, 7.949], [4.332, 9.55, 6.226], [10.121, 3.073, 9.199], [4.005, 6.469, 9.037], [10.097, 2.29, 6.69], [7.931, 1.429, 4.558]], "Si": [[0.715, 1.664, 5.782], [8.018, 9.956, 1.634], [2.674, 6.621, 4.216], [7.202, 6.975, 1.63], [3.167, 7.816, 9.229], [9.412, 2.022, 8.133], [6.333, 1.732, 1.133], [4.176, 2.058, 3.353], [0.614, 4.362, 9.393], [4.458, 2.284, 9.561], [5.053, 8.317, 5.526], [7.042, 6.136, 6.459], [9.764, 9.826, 9.629], [7.786, 8.795, 5.667], [1.168, 8.555, 0.868], [9.106, 0.474, 4.134], [1.978, 3.909, 4.263], [9.505, 7.02, 10.191]], "Sr": [[0.434, 6.845, 7.146], [2.93, 0.072, 8.148], [6.24, 1.162, 6.455], [7.395, 4.078, 9.622], [10.19, 6.438, 3.251], [7.119, 3.602, 3.651], [4.285, 9.21, 1.594], [3.551, 5.351, 0.755], [3.859, 4.538, 7.413], [1.481, 1.93, 1.304], [6.299, 8.006, 8.892], [2.21, 9.719, 4.575]]}}, "run_times": ["a learned potential's quench at 7 K/ps in LAMMPS, 4 melts to a run, 4 runs (398 to 400 atoms): 3,935 to 3,970 s each on 4 vCPUs (AMD EPYC).", "a learned potential's quench of 6 small cells in LAMMPS (78 atoms): 202 s on 4 vCPUs (AMD EPYC).", "r²SCAN relaxation, 6 runs (78 atoms): 31 to 160 s each on 16 vCPUs (AMD EPYC, Intel Xeon).", "r²SCAN single point, 6 runs (78 atoms): 5 to 12 s each on 16 vCPUs (AMD EPYC, Intel Xeon).", "HSE06 single point, 6 runs (78 atoms): 21 to 66 s each on 16 vCPUs (Intel Xeon)."]}